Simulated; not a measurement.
{"formula": "Y12Al7As", "space_group": "I4/mcm", "property": "magnetic ground state among collinear orders", "method": {"name": "r²SCAN", "program": "dft", "known_error": "On metals with no moment on V to Ni or in an f shell in our tests, it told rightly whether a magnet has a net moment or is an antiferromagnet in 4 of 7, gave moments to 7 of 18 that have no magnetic order, and made weak magnets' moments several times too large. Its competing phases and elements may have used any of our builds. Put on one zero, their energies agreed within 0.13 meV per atom in nine of ten, but about one magnetic run in fifty ended in another state."}, "notes": ["The moments are spins alone, and a site's is that within a sphere whose radius is about 0.4 of its atom's shortest bond.", "A label such as Y2 counts that element's sites, in the structure's order.", "The polarisation is averaged over about 0.1 eV."], "caution": "Some of these results are doubtful; see the notes after them.", "structure": {"cell": {"a": 11.676, "c": 15.343}, "sites": [["Y", "8g", 0, 0.5, 0.1474], ["Y", "8h", 0.1709, 0.6709, 0], ["Y", "32m", 0.0652, 0.2007, 0.1365], ["Al", "4c", 0, 0, 0], ["Al", "8h", 0.3811, 0.8811, 0], ["Al", "16l", 0.1785, 0.6785, 0.2031], ["As", "4a", 0, 0, 0.25]], "relaxed_in": "r²SCAN", "starting_structure": "a guess, made by putting other elements into another crystal's structure, and relaxing or resizing it with learned potentials"}, "values": {"magnetic_order": "ferromagnetic", "kind_of_order_is_decided_in_this_method": false, "net_moment_μB_per_formula_unit": 1.06, "magnetisation_T": 0.024, "site_moments_μB": {"Y2": 0.07, "Y3": 0.04, "Al1": -0.07}, "spin_polarisation_at_fermi_level_percent": 7, "list_of_orders": [{"order": "parallel spins", "energy_meV_per_magnetic_atom": 0}, {"order": "no moments", "energy_meV_per_magnetic_atom": 4.2}]}, "ground_state": {"method": "r²SCAN", "program": "dft", "energy_above_hull_meV_per_atom": 0}, "notes_on_the_results": {"notes": ["By their coarse meshes of k-points, the list's energies can be several meV off.", "The magnetic order is undecided, since the lowest states are too close to rank with confidence. One of them has no moments, and the values are for another. DFT often gives a metal weak moments that the real one lacks, so this one's may not be real.", "No state is clearly lower than this one, of those found from seven collinear starts. The list's distances and energies, per magnetic atom, are from rougher runs with fewer k-points, on the structure relaxed from parallel spins. With the full k-points, and relaxed only where that promised a gain, the best other state lies 3.5 meV per magnetic atom higher. One rougher run, whose opposed spins are slight within the atomic spheres, ended 0.3 meV per magnetic atom below parallel spins, and isn't counted among the other states. The atoms that count as magnetic here are 5/6 of the Y."]}}